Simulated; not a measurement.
{"formula": "Y2GeAt2", "space_group": "R-3m", "property": "band gap", "method": {"name": "HSE06, without phonons or spin–orbit coupling, but for the values that name the coupling", "program": "dft", "known_error": "We have no test against measurement on compounds of Po or At, and in our tests on 56 of Tl, Pb or Bi, HSE06 without spin–orbit coupling missed the measured gap by 0.5 eV on average, and was usually too wide."}, "notes": ["The change that spin–orbit coupling makes to the gap is from HSE06 made self-consistent with it.", "The gap with the coupling is the one to compare with measurement.", "In our tests on 16 gaps under 4 eV, HSE06 with the coupling was 0.2 eV narrower than measured on average, and it can be 1 eV narrower in an ionic crystal.", "Coordinates of k are in the reciprocal axes of the conventional cell.", "The remaining notes are on the crystal's structure and ground state.", "Nearly all the compounds of At from which the hull is built are copies of like elements' compounds, so a missing competing phase is likelier than usual.", "Spin–orbit coupling, left out unless a result names it, is strong in At. In our r²SCAN tests it raised four astatides' formation energies by 0.2 eV per At atom, lowered KAtF₄'s by as much, and narrowed the astatides' gaps by up to 0.9 eV."], "caution": "Some of these results are doubtful; see the notes after them.", "values": {"band_gap_eV": 0.56, "gap_type": "indirect", "valence_top_at": "Γ", "conduction_bottom_at": "zone-boundary point k = (0.5, 0, 0.5)", "least_direct_gap_eV": 1.05, "least_direct_gap_at": "zone-boundary point k = (0.5, 0, 0.5)", "band_gap_with_spin_orbit_eV": 0.15, "least_direct_gap_with_spin_orbit_eV": 1.0}, "structure": {"cell": {"a": 4.255, "c": 32.392}, "sites": [["Y", "6c", 0, 0, 0.3807], ["Ge", "3a", 0, 0, 0], ["At", "6c", 0, 0, 0.2207]], "relaxed_in": "r²SCAN+rVV10", "starting_structure": "a guess, made by putting other elements into another crystal's structure, with its cell estimated from like compounds, by learned potentials and a fit to DFT's volumes"}, "ground_state": {"method": "r²SCAN+rVV10", "program": "dft", "energy_above_hull_meV_per_atom": 0, "band_gap_eV": 0.37, "band_gap_with_spin_orbit_eV": 0.0, "magnetic_order": "none"}, "notes_on_the_results": {"notes": ["In so narrow a gap the coupling may have inverted the bands, which this calculation doesn't check.", "The remaining notes are on the crystal's structure and ground state.", "Spin–orbit coupling takes the ground state's density of states at the Fermi level from 0.00 to 0.03 per eV per atom."]}, "run_times": {"this_property": ["HSE06 single point with band energies (5 atoms, 100 k-points, bands at 2 k-points): 61 s on 16 vCPUs (Intel Xeon).", "HSE06+SOC single point with band energies, 2 runs (5 atoms, 100 k-points): 6.2 min (bands at 1 k-point) and 15 min (bands at 6 k-points) on 16 vCPUs (Intel Xeon).", "Together these used 5.9 vCPU-hours."]}}